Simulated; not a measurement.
{"formula": "Li3Pt2Si", "space_group": "I4_1/amd", "property": "Bader charges", "method": {"name": "r²SCAN, with Bader's analysis of the density", "program": "our DFT code", "known_error": "In our tests on over 100 crystals, our DFT code's and VASP's mean charges of an element differed by 0.01 e in the median, and by about 0.3 e at most, in perchlorates, where our DFT code's match a calculation with all the electrons."}, "notes": ["A Bader charge is not an oxidation state: in a salt it's usually smaller, and in an alloy it also counts how the atoms share the space.", "Our own script averages the atoms' charges, and gives any maximum of the density on a bond between two like atoms of a non-metal or metalloid to those atoms.", "Electrons between the atoms, as in an electride, count as an atom's unless the density has a maximum there.", "The values leave out spin–orbit coupling."], "caution": "The crystal's structure or ground state is in some doubt; see the notes after the results.", "structure": {"origin_choice": 2, "cell": {"a": 4.039, "c": 19.125}, "sites": [["Li", "4a", 0, 0.75, 0.125], ["Li", "8e", 0, 0.25, 0.0417], ["Pt", "8e", 0, 0.25, 0.1991], ["Si", "4b", 0, 0.25, 0.375]], "relaxed_in": "r²SCAN", "starting_structure": "a guess, made by putting other elements into another crystal's structure, and relaxing or resizing it with learned potentials"}, "values": {"mean_charges_e": {"Li": 0.85, "Pt": -1.59, "Si": 0.63}, "mean_basin_volumes_Å3": {"Li": 3.1, "Pt": 27.4, "Si": 13.8}}, "ground_state": {"method": "r²SCAN", "program": "our DFT code", "energy_above_hull_meV_per_atom": 1, "magnetic_order": "none"}, "notes_on_the_results": {"notes": ["The remaining notes are on the crystal's structure and ground state.", "Learned potentials relaxed some other structures of this formula and put them higher, and DFT didn't calculate them, so one may still be lower."]}, "run_times": {"this_property": ["Our DFT code, r²SCAN single point with Bader charges (12 atoms, 576 k-points): 26 s on 4 vCPUs (Intel Xeon)."]}}